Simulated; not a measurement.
{"property": "how strain changes a point defect's energies", "host": "In0.5Ga0.5As ordered in (001) planes", "formula": "InGaAs2", "defect": "Fe on a site of Ga", "symbol": "Fe_Ga", "method": "Plane-wave PAW DFT, in a supercell of 256 sites with one k-point away from Γ, Gaussian smearing of 0.01 eV and no symmetry, at 0 K and without vibrations, dispersion or spin–orbit coupling. Each charge starts from its own lowest site, structure and spin, which a search of many sites, rebonded shapes and random moves had found in r²SCAN and HSE06, without strain. HSE06 relaxed the atoms to 0.005 eV/Å without strain, and to 0.01 at each strain of the series. DD-r²SCAN and r²SCAN each moved the atoms again, without strain. Each method has its own lattice and elastic constants, and its cutoff's middle is 390 eV in HSE06, 570 eV in DD-r²SCAN and 570 eV in r²SCAN. DD-r²SCAN is a dielectric-dependent global hybrid on r²SCAN, whose 8.0% of exact exchange is the inverse of r²SCAN's optical permittivity. Each relaxed cell was searched for lower electronic states, with an open shell's net spin held. A strained one starts from the unstrained structure and magnetic order, so another form may come lower under strain. Dipoles come from the stress less the perfect supercell's, averaged over the defect's own symmetry. Charged formation energies have Kumagai and Oba's correction, with r²SCAN's static permittivity and its slope in the strain. Their dipoles take the band edge's own slope, in place of the program's estimated offset.", "known_error": "Against measurements, and as a share of their mean size, HSE06 missed the volumes of 12 dopants in Si, Ge, GaAs and diamond by 20% on average, the pressure shifts of 16 levels in Si, Ge, GaAs and InP by 19%, and the traceless dipoles of 6 defects in Si and diamond by 26%, with every clear sign right. Most of those levels' shifts are largely the band's own. No other host was checked, and so no oxide or nitride.", "definitions": "Strain and stress are positive in tension. The conventional cell's a lies along x and its b in the plane of x and y, and tensors are listed as xx, yy, zz, yz, xz and xy. The elastic dipole is minus the formation energy's slope in the strain, with the atoms' chemical potentials fixed. The relaxation volume is that energy's slope in the pressure, where 1 Å³ is 6.24 meV/GPa. It's the crystal's change of volume at a fixed number of sites. An atom's listed neighbours are only its nearest, and may leave out bonds that are over about a tenth longer. This ordered cell's [1 0 0] is zinc blende's [1 1 0]. A charged defect's values depend on where its electrons go, and have the Fermi level tied to the valence band's top unless they name the conduction band. Where a strain splits either edge, dipoles and slopes take its mean, while the series takes the highest valence state and the lowest conduction one. Under biaxial strain the crystal is a film on the named plane with a free face, and under uniaxial stress a bar along the named direction with free sides, both by linear elasticity. The values hold only for the printed form and its copies under the host's symmetry. Any form on an unlike site or along an unlike bond wasn't strained, though it can lie close in energy and have slopes of the other sign.", "notes": [], "host_crystal": {"space_group": "P-4m2"}, "states": [{"charge": 0, "net_spin_μB": 5}, {"charge": -1, "net_spin_μB": 4}], "levels": [{"transition": "(0/-1)", "notes": ["In r²SCAN it lies outside the gap."]}], "agreement_of_the_methods": "Each of the defect's volumes and slopes has 3 methods. Of the 7 that aren't close to zero, they differ on the sign of 2 (the volume of the charge -1 and the shift of (0/-1) from the valence band), and their range is a median 46% of the largest size. They differ on the order of the charges' volumes.", "run_times": ["HSE06 relaxation and search for lower states of the perfect supercell, in the DFT code (256 atoms): 104 s on one H200.", "HSE06 relaxation and search for lower states, in the DFT code, 2 runs (256 atoms): 118 to 377 s each on one H100.", "HSE06 relaxations and searches for lower states under strain of the perfect supercell, in the DFT code, 3 runs (256 atoms): 194 to 353 s each on one H200.", "HSE06 relaxations and searches for lower states under strain, in the DFT code, 2 runs (256 atoms): 868 to 2,358 s each on one H100.", "DD-r²SCAN relaxation and search for lower states of the perfect supercell, in the DFT code (256 atoms): 181 s on one H200.", "DD-r²SCAN relaxation and search for lower states, in the DFT code, 2 runs (256 atoms): 219 to 595 s each on one H100.", "r²SCAN relaxation and search for lower states of the perfect supercell, in the DFT code (256 atoms): 407 s on 32 vCPUs (AMD EPYC).", "r²SCAN relaxation and search for lower states, in the DFT code, 2 runs (256 atoms): 1,390 to 4,209 s each on 32 vCPUs (AMD EPYC 9755)."]}